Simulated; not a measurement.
{"formula": "Ca3Zn", "space_group": "Pnma", "property": "Bader charges", "method": {"name": "r²SCAN, with Bader's analysis of the density", "program": "our DFT code", "known_error": "In our tests on over 100 crystals, our DFT code's and VASP's mean charges of an element differed by 0.01 e in the median, and by about 0.3 e at most, in perchlorates, where our DFT code's match a calculation with all the electrons."}, "notes": ["A Bader charge is not an oxidation state: in a salt it's usually smaller, and in an alloy it also counts how the atoms share the space.", "Our own script averages the atoms' charges, and gives any maximum of the density on a bond between two like atoms of a non-metal or metalloid to those atoms.", "Electrons between the atoms, as in an electride, count as an atom's unless the density has a maximum there."], "structure": {"cell": {"a": 7.916, "b": 10.221, "c": 6.805}, "sites": [["Ca", "4c", 0.0335, 0.25, 0.1371], ["Ca", "8d", 0.1772, 0.0625, 0.66], ["Zn", "4c", 0.381, 0.25, 0.9435]], "relaxed_in": "r²SCAN", "starting_structure": "a guess, made by putting other elements into another crystal's structure, and relaxing or resizing it with learned potentials"}, "values": {"mean_charges_e": {"Ca": 1.07, "Zn": -3.22}, "mean_basin_volumes_Å3": {"Ca": 22.6, "Zn": 69.9}}, "ground_state": {"method": "r²SCAN", "program": "our DFT code", "energy_above_hull_meV_per_atom": 5, "magnetic_order": "none"}, "run_times": {"this_property": ["Our DFT code, r²SCAN single point with Bader charges (16 atoms, 160 k-points): 21 s on 16 vCPUs (AMD EPYC)."]}}